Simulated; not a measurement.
{"series": "Wet etching by F⁻, with 3 further water molecules: MF₂(H₂O)–OM(OH)₂(H₂O)", "what_changes": "the element M", "about": "These values are gathered from the members' own records, and the series may have further members that aren't given here. A pair of members is compared in the methods that have both. The methods disagree on it if two put it in opposite orders, each by more than any stated margin, and it's otherwise too close to tell if one is within that margin. Signs are counted likewise. A percentage is null where the mean size is within the margin. Agreement between methods doesn't show that they're right.", "quantities": [{"quantity": "the free-energy barrier at 25 °C, in kJ/mol, as the largest rise from the separate reactants, their complex or an intermediate", "methods_and_checks": ["Each cluster is a free molecule, whose name gives the bond that breaks after a dash, or as atoms 1 and 2 of its SMILES, and one step's rate isn't a film's etch rate. The functionals' values are def2-TZVPD single points by PySCF 2.15.1, in SMD water unless another continuum is named, on B3LYP-D4's structures, which a learned potential proposed, and with B3LYP-D4's vibrations. Any CCSD(T) is Psi4 1.11's DLPNO, with MP2's correction to the basis limit and ωB97M-V's solvation. The separate reactants are the cluster alone, and the etchant with its waters, each at 1 mol/L but for water, which is pure. Every method's barrier is along the path whose top is the lowest found by ωB97M-V, though it may start from a minimum beside that path, and every method's highest free energy is on that same path, which needn't be the lowest by the other methods. These calculations missed their check against measurements. ωB97M-V's barriers are 13 kJ/mol (17%) off on average for molecules in water, and order 49 of 53 clearly different pairs rightly, but its differences are about as far off as the measured ones are large. Against films' etch rates it's 27 kJ/mol (30%) off for Si, Ge and their compounds, and 44 (54%) too low for metals' oxides. It orders only 24 of 35 clear pairs of films rightly, and wrongly makes nitride faster than silica in dilute HF, and Ge slower than Si in H₂O₂.", "A metal starts with at most four neighbours here, fewer than it has in many solids, and so may react far more easily than its film. Its levels include its uptake of water, which is taken to be fast, so they aren't like for like with a nonmetal's. It can take up only the case's own few waters, which it shares with any second metal, so it may still have too few."], "members": [{"member": "AlF₂(H₂O)–OAl(OH)₂(H₂O)", "note": "Binding first. The cluster's form has OH(Al) and OH(Al)(Al) in place of the named form's O(Al)(Al) and OH₂(Al), since none was found that is clearly lower by ωB97M-V.", "ωB97M-V": 38.7, "PBE0-D3(BJ)": 33.2, "r²SCAN-D4": 37.6, "LC-ωPBE-D3(BJ)": 39.0, "ωB97M-V in C-PCM": 43.7}, {"member": "GaF₂(H₂O)–OGa(OH)₂(H₂O)", "note": "Binding first. The cluster's form has OH(Ga) and OH(Ga)(Ga) in place of the named form's O(Ga)(Ga) and OH₂(Ga), since none was found that is clearly lower by ωB97M-V.", "ωB97M-V": 42.8, "PBE0-D3(BJ)": 28.0, "r²SCAN-D4": 42.0, "LC-ωPBE-D3(BJ)": 35.4, "ωB97M-V in C-PCM": 42.5}, {"member": "InF₂(H₂O)–OIn(OH)₂(H₂O)", "note": "Binding first. The cluster's form has OH(In) and OH(In)(In) in place of the named form's O(In)(In) and OH₂(In), since none was found that is clearly lower by ωB97M-V.", "ωB97M-V": 53.2, "PBE0-D3(BJ)": 48.5, "r²SCAN-D4": 51.7, "LC-ωPBE-D3(BJ)": 51.8, "ωB97M-V in C-PCM": 59.2}, {"member": "ScF₂(H₂O)–OSc(OH)₂(H₂O)", "note": "Binding first. The cluster's form has OH(Sc) and OH(Sc)(Sc) in place of the named form's O(Sc)(Sc) and OH₂(Sc), since none was found that is clearly lower by ωB97M-V.", "ωB97M-V": 53.3, "PBE0-D3(BJ)": 43.5, "r²SCAN-D4": 44.2, "LC-ωPBE-D3(BJ)": 47.8, "ωB97M-V in C-PCM": 54.0}, {"member": "YF₂(H₂O)–OY(OH)₂(H₂O)", "note": "Binding first. The cluster's form has OH(Y) and OH(Y)(Y) in place of the named form's O(Y)(Y) and OH₂(Y), since none was found that is clearly lower by ωB97M-V.", "ωB97M-V": 45.4, "PBE0-D3(BJ)": 37.4, "r²SCAN-D4": 36.5, "LC-ωPBE-D3(BJ)": 37.9, "ωB97M-V in C-PCM": 53.5}], "agreement": {"margin": 4.0, "all methods": {"on_each_member's_sign": {"agree": 5, "disagree": 0}, "on_each_pair's_order": {"agree": 4, "disagree": 2, "too_close_to_tell": 4}}, "PBE0-D3(BJ) against ωB97M-V": {"on_each_member's_sign": {"agree": 5, "disagree": 0}, "on_each_pair's_order": {"agree": 7, "disagree": 1, "too_close_to_tell": 2}, "mean_difference": -8.56, "mean_absolute_difference_as_percent_of_the_mean_size": 18.3, "mean_absolute_difference_in_changes_between_members_as_percent_of_their_mean_size": 61.9}, "r²SCAN-D4 against ωB97M-V": {"on_each_member's_sign": {"agree": 5, "disagree": 0}, "on_each_pair's_order": {"agree": 6, "disagree": 0, "too_close_to_tell": 4}, "mean_difference": -4.28, "mean_absolute_difference_as_percent_of_the_mean_size": 9.2, "mean_absolute_difference_in_changes_between_members_as_percent_of_their_mean_size": 61.6}, "LC-ωPBE-D3(BJ) against ωB97M-V": {"on_each_member's_sign": {"agree": 5, "disagree": 0}, "on_each_pair's_order": {"agree": 6, "disagree": 0, "too_close_to_tell": 4}, "mean_difference": -4.3, "mean_absolute_difference_as_percent_of_the_mean_size": 9.5, "mean_absolute_difference_in_changes_between_members_as_percent_of_their_mean_size": 54.5}, "ωB97M-V in C-PCM against ωB97M-V": {"on_each_member's_sign": {"agree": 5, "disagree": 0}, "on_each_pair's_order": {"agree": 6, "disagree": 0, "too_close_to_tell": 4}, "mean_difference": 3.9, "mean_absolute_difference_as_percent_of_the_mean_size": 8.6, "mean_absolute_difference_in_changes_between_members_as_percent_of_their_mean_size": 55.8}}}, {"quantity": "the path's highest free energy above the separate reactants at 25 °C, in kJ/mol", "methods_and_checks": ["Each cluster is a free molecule, whose name gives the bond that breaks after a dash, or as atoms 1 and 2 of its SMILES, and one step's rate isn't a film's etch rate. The functionals' values are def2-TZVPD single points by PySCF 2.15.1, in SMD water unless another continuum is named, on B3LYP-D4's structures, which a learned potential proposed, and with B3LYP-D4's vibrations. Any CCSD(T) is Psi4 1.11's DLPNO, with MP2's correction to the basis limit and ωB97M-V's solvation. The separate reactants are the cluster alone, and the etchant with its waters, each at 1 mol/L but for water, which is pure. Every method's barrier is along the path whose top is the lowest found by ωB97M-V, though it may start from a minimum beside that path, and every method's highest free energy is on that same path, which needn't be the lowest by the other methods. These calculations missed their check against measurements. ωB97M-V's barriers are 13 kJ/mol (17%) off on average for molecules in water, and order 49 of 53 clearly different pairs rightly, but its differences are about as far off as the measured ones are large. Against films' etch rates it's 27 kJ/mol (30%) off for Si, Ge and their compounds, and 44 (54%) too low for metals' oxides. It orders only 24 of 35 clear pairs of films rightly, and wrongly makes nitride faster than silica in dilute HF, and Ge slower than Si in H₂O₂.", "A metal starts with at most four neighbours here, fewer than it has in many solids, and so may react far more easily than its film. Its levels include its uptake of water, which is taken to be fast, so they aren't like for like with a nonmetal's. It can take up only the case's own few waters, which it shares with any second metal, so it may still have too few."], "members": [{"member": "AlF₂(H₂O)–OAl(OH)₂(H₂O)", "ωB97M-V": 13.4, "PBE0-D3(BJ)": 13.5, "r²SCAN-D4": 1.8, "LC-ωPBE-D3(BJ)": 20.7, "ωB97M-V in C-PCM": -5.0}, {"member": "GaF₂(H₂O)–OGa(OH)₂(H₂O)", "ωB97M-V": 12.2, "PBE0-D3(BJ)": 8.3, "r²SCAN-D4": -4.3, "LC-ωPBE-D3(BJ)": 19.6, "ωB97M-V in C-PCM": -6.9}, {"member": "InF₂(H₂O)–OIn(OH)₂(H₂O)", "ωB97M-V": -22.5, "PBE0-D3(BJ)": -10.6, "r²SCAN-D4": -39.1, "LC-ωPBE-D3(BJ)": -9.6, "ωB97M-V in C-PCM": -61.3}, {"member": "ScF₂(H₂O)–OSc(OH)₂(H₂O)", "ωB97M-V": -41.6, "PBE0-D3(BJ)": -15.9, "r²SCAN-D4": -42.3, "LC-ωPBE-D3(BJ)": -22.8, "ωB97M-V in C-PCM": -81.7}, {"member": "YF₂(H₂O)–OY(OH)₂(H₂O)", "ωB97M-V": -39.1, "PBE0-D3(BJ)": -25.1, "r²SCAN-D4": -48.6, "LC-ωPBE-D3(BJ)": -29.8, "ωB97M-V in C-PCM": -101.3}], "agreement": {"margin": 4.0, "all methods": {"on_each_member's_sign": {"agree": 3, "disagree": 2}, "on_each_pair's_order": {"agree": 7, "disagree": 0, "too_close_to_tell": 3}}, "PBE0-D3(BJ) against ωB97M-V": {"on_each_member's_sign": {"agree": 5, "disagree": 0}, "on_each_pair's_order": {"agree": 8, "disagree": 0, "too_close_to_tell": 2}, "mean_difference": 9.56, "mean_absolute_difference_as_percent_of_the_mean_size": 43.2, "mean_absolute_difference_in_changes_between_members_as_percent_of_their_mean_size": 45.3}, "r²SCAN-D4 against ωB97M-V": {"on_each_member's_sign": {"agree": 3, "disagree": 1, "too_close_to_tell": 1}, "on_each_pair's_order": {"agree": 7, "disagree": 0, "too_close_to_tell": 3}, "mean_difference": -11.0, "mean_absolute_difference_as_percent_of_the_mean_size": 42.6, "mean_absolute_difference_in_changes_between_members_as_percent_of_their_mean_size": 24.1}, "LC-ωPBE-D3(BJ) against ωB97M-V": {"on_each_member's_sign": {"agree": 5, "disagree": 0}, "on_each_pair's_order": {"agree": 8, "disagree": 0, "too_close_to_tell": 2}, "mean_difference": 11.1, "mean_absolute_difference_as_percent_of_the_mean_size": 43.2, "mean_absolute_difference_in_changes_between_members_as_percent_of_their_mean_size": 17.7}, "ωB97M-V in C-PCM against ωB97M-V": {"on_each_member's_sign": {"agree": 3, "disagree": 2}, "on_each_pair's_order": {"agree": 8, "disagree": 0, "too_close_to_tell": 2}, "mean_difference": -35.7, "mean_absolute_difference_as_percent_of_the_mean_size": 138.7, "mean_absolute_difference_in_changes_between_members_as_percent_of_their_mean_size": 67.3}}}]}